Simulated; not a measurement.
{"formula": "Fr2AgSbBr6", "space_group": "Fm-3m", "property": "effective masses", "method": {"name": "r²SCAN+rVV10 without spin–orbit coupling or phonons, as the bare bands' conductivity masses, averaged over each edge's carriers at 300 K", "program": "The DFT code and BoltzTraP2 26.3.1", "known_error": "In our tests against HSE06 with spin–orbit coupling, r²SCAN's mean masses were 8% off for the electrons of 12 semiconductors and 13% off for the holes of nine, which were mostly too light."}, "notes": ["The distance to the next band is the least at one k-point, among the states within 0.1 eV of the edge.", "Spin–orbit coupling on its heavy atoms can change the masses markedly.", "The remaining notes are on the crystal's structure and ground state.", "Nearly all the compounds of Fr from which the hull is built are copies of like elements' compounds, so a missing competing phase is likelier than usual.", "r²SCAN+rVV10 puts Cu's and Ag's filled d levels too high, so such a compound's gap is typically 1 to 2 eV too narrow, and can close."], "values": {"electron_mass_mₑ": 0.28, "electron_density_of_states_mass_mₑ": 0.71, "effective_density_of_conduction_states_at_300_K_per_cm3": 1.5e+19, "conduction_bottom_at": "L", "distance_to_the_next_conduction_band_eV": 2.14, "hole_mass_mₑ": 0.37, "hole_density_of_states_mass_mₑ": 1.0, "effective_density_of_valence_states_at_300_K_per_cm3": 2.7e+19, "valence_top_at": "X", "distance_to_the_next_valence_band_eV": 1.06}, "structure": {"cell": {"a": 11.17}, "sites": [["Fr", "8c", 0.25, 0.25, 0.25], ["Ag", "4a", 0, 0, 0], ["Sb", "4b", 0.5, 0.5, 0.5], ["Br", "24e", 0.2498, 0, 0]], "relaxed_in": "r²SCAN+rVV10", "starting_structure": "a guess, made by putting other elements into another crystal's structure, with its cell estimated from like compounds, by learned potentials and a fit to DFT's volumes"}, "ground_state": {"method": "r²SCAN+rVV10", "program": "dft", "energy_above_hull_meV_per_atom": 0, "magnetic_order": "none"}, "run_times": {"this_property": ["r²SCAN+rVV10 single point with band energies (10 atoms, 3×3×3 k-mesh, bands at 16 k-points): 28 s on 4 vCPUs (Intel Xeon).", "r²SCAN+rVV10 single point with band energies, 5 runs (10 atoms, 3×3×3 k-mesh): from 15 s (bands at 85 k-points) to 27 s (bands at 320 k-points) on 16 vCPUs, summing to 1.8 min.", "BoltzTraP2, band interpolation and Boltzmann transport (10 atoms, 2 bands, 425 irreducible k-points): 9 s on 4 vCPUs (AMD EPYC).", "Together these used 31 vCPU-minutes."]}}